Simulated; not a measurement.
{"material": "Pmn2₁ Ag₃PS₄(100) on F-43m ThNiSn(100)", "family": "junctions of semiconductors and insulators", "design": {"substrate": "ThNiSn", "film": "Ag3PS4", "fit": 1}, "method": "One abrupt interface between two stoichiometric slabs in vacuum, at 0 K, with the film strained to the substrate. Indices are on the axes of each space group's standard setting. Each crystal was relaxed beforehand in r²SCAN+rVV10 in VASP. The learned potential PET-MAD ranked its faces and endings, and with D3 chose the arrangement, and but for magnetic metals and some other magnets set the film's thinning and inner displacements and each slab's far face, which DFT holds as they are. r²SCAN+rVV10 in our DFT code (PAW, 480 eV, dipole correction) relaxed up to 6 Å on each side of the interface, and the same atoms of each slab alone, for up to three pairs of endings. The values are those of the pair with the highest work of separation less the cost of its two cuts, which is the potential's less what the bare slabs gain in DFT. Band edges are those of the unstrained bulk crystals in HSE06, plus any spin–orbit shift from r²SCAN in VASP, lined up by the atoms' potentials in each slab's middle, and followed to the interface along any field there.", "check_against_measurements": {"summary": "The valence offsets were compared with published measurements on 103 pairs, whatever face was measured, and the conduction offsets on 40, many of them derived from measured gaps. They were 0.91 and 0.93 eV off (root mean square). Half of the valence offsets were within 0.38 eV, but 19 missed by over 1 eV, and the worst by 3.9 eV. Sorted afterwards, those with a face that is said to be made neutral by a partly filled plane, or with a warning of a field, did no better than predicting no change, and those with a gap of over 6 eV were about 1.2 eV off. The work and the dipole are unchecked. About a fifth of the library was added after this comparison: most of its magnets, ordered alloys and semimetals, every crystal of over 24 atoms, and those with Pr, Nd or a noble gas.", "properties": {"valence offset": {"bar": "missed, with a mean error in a change of 0.92 eV, against a bar of 0.35 and 1.76 for predicting no change", "least_change_taken_as_resolved": "0.95 eV"}, "conduction offset": {"bar": "missed, with a mean error in a change of 0.70 eV, against a bar of 0.35 and 1.42 for predicting no change", "least_change_taken_as_resolved": "0.95 eV"}}}, "known_limit": "Our DFT code often warns that a k-mesh, which is shifted off Γ, lacks the crystal's symmetry. For 107 bulk crystals with that warning, the HSE06 gaps were within 0.1 eV of VASP's. Its effect on the slabs is untested.", "warnings": ["Nothing tests how far the two crystals would react in time, or whether this interface could be grown. Other faces, endings or oxygen contents can give very different values."], "caution": "Some of these results are doubtful; see the notes after them.", "substrate": {"formula": "ThNiSn", "space_group": "F-43m", "lattice_lengths_A": [6.542, 6.542, 6.542], "face": "(100)", "cells_in_the_ending": 2, "outer_planes_before_relaxing": "Ni, Th₂Sn₂ at 1.6 Å", "on_the_relaxed_bare_face": "each element's outermost atom lies at a depth of 0.0 Å for Ni, 1.0 Å for Sn and 1.0 Å for Th", "hse06_gap_eV": 0.23, "r2scan_rvv10_gap_without_spin_orbit_coupling_eV": 0.43, "spin_orbit_coupling_included": true, "bare_ionisation_energy_eV": 3.98, "bare_electron_affinity_eV": 3.75}, "film": {"formula": "Ag3PS4", "space_group": "Pmn2_1", "lattice_lengths_A": [7.557, 6.855, 6.489], "face": "(100)", "cells_in_the_ending": 1, "outer_planes_before_relaxing": "AgS, AgPS₂ at 1.7 Å", "on_the_relaxed_bare_face": "each element's outermost atom lies at a depth of 0.0 Å for S, 0.7 Å for Ag and 1.4 Å for P", "note": "The lattice lengths are the unstrained crystal's, and the bare levels the strained film's.", "hse06_gap_eV": 2.3, "r2scan_rvv10_gap_without_spin_orbit_coupling_eV": 1.55, "spin_orbit_coupling_included": true, "bare_ionisation_energy_eV": 6.3, "bare_electron_affinity_eV": 4.0}, "fit": "1 cell of Ag₃PS₄(100) on 2 of ThNiSn(100), with [010] along [001], in 42.8 Å² and 90 atoms; the film is strained by +0.8% and −4.6% in the plane and +3.0% along its normal", "values": {"valence_offset_eV": -1.06, "conduction_offset_eV": 1.01, "work_of_separation_J_per_m2": 2.02, "shortest_distance_across_A": 2.4, "interface_dipole_eV": 1.26, "alignment": "straddling (type I), with the lower conduction edge in ThNiSn and the higher valence edge in ThNiSn"}, "standard_errors": {}, "definitions": {"valence_offset_eV": "The film's valence edge less the substrate's.", "conduction_offset_eV": "The film's conduction edge less the substrate's.", "work_of_separation_J_per_m2": "The energy to part the interface into two relaxed slabs, with the film still strained.", "shortest_distance_across_A": "The shortest distance between an atom of the substrate and one of the film.", "interface_dipole_eV": "How far joining raises the film's levels against the substrate's, from where a common vacuum level puts them."}, "search": ["the learned potential PET-MAD, with D3's dispersion, relaxed 32 placings, and has a work of separation of 1.89 J/m² for this one", "ThNiSn(100) is made neutral by a partly filled outer plane, and ends, before relaxing and in 2 cells of its face, in Ni, Th₂Sn₂ at 1.6 Å", "Ag₃PS₄ ends, before relaxing and in one cell of its face, in AgS, AgPS₂ at 1.7 Å"], "other_endings": [], "bonding": "shortest distance across 2.40 Å (S–Ni, the film's atom first); contacts within 1.17 times their covalent radii and 0.7 Å of both atoms' shortest: S–Ni 4.7 per nm² at 2.40–2.42 Å, P–Ni 2.3 per nm² at 2.52 Å, S–Sn 2.3 per nm² at 2.55 Å, S–Th 9.3 per nm² at 2.70–3.09 Å, Ag–Ni 4.7 per nm² at 2.73–2.82 Å, Ag–Sn 4.7 per nm² at 2.91–3.12 Å, Ag–Th 2.3 per nm² at 3.37 Å", "structure": {"cell_A": [[4.626, 4.626, 0.0], [-4.626, 4.626, 0.0], [0.0, 0.0, 60.48]], "symbols": "Ni Th Sn Th Sn Ni Ni Th Sn Th Sn Ni Ni Th Sn Th Sn Ni Ni Th Sn Th Sn Ni Ni Th Sn Th Sn Ni Ni Th Sn Th Sn Ni Ni Th Sn Th Sn Ni Ag S Ag P S S S Ag Ag S Ag P S S S Ag Ag S Ag P S S S Ag Ag S Ag P S S S Ag Ag S Ag P S S S Ag Ag S Ag P S S S Ag", "substrate_atoms": 42, "positions_from_the_learned_potential_A": [[-2.31, 4.62, 7.65], [4.59, 4.63, 8.8], [2.31, 6.94, 8.72], [0.04, 4.63, 8.8], [2.31, 2.32, 8.72], [0.0, 6.94, 10.39], [0.0, 2.32, 10.39], [-2.31, 6.94, 12.01], [0.01, 4.62, 12.04], [2.31, 6.94, 12.02], [4.62, 4.63, 12.04], [-2.31, 4.63, 13.65], [2.31, 4.63, 13.65], [0.0, 0.0, 15.28], [2.31, 6.94, 15.28], [0.0, 4.63, 15.28], [2.31, 2.31, 15.28], [0.0, 6.94, 16.92], [0.0, 2.31, 16.92], [2.31, 2.31, 18.55], [0.0, 4.63, 18.55], [-2.31, 2.31, 18.55], [0.0, 0.0, 18.55], [-2.31, 4.63, 20.19], [2.31, 4.63, 20.19], [-4.63, 4.63, 21.83], [-2.31, 2.31, 21.83], [0.0, 4.63, 21.83], [2.31, 2.31, 21.83], [-0.0, 6.94, 23.46], [-0.0, 2.31, 23.46], [-2.3, 6.93, 25.05], [-0.0, 4.62, 25.13], [2.3, 6.94, 25.07], [4.62, 4.62, 25.13], [-2.36, 4.69, 26.74], [2.3, 4.59, 26.73], [-0.05, 9.09, 28.44], [-2.19, 2.3, 28.24], [-0.11, 4.81, 28.43], [1.92, 2.35, 28.22], [-0.21, 2.32, 29.87], [0.41, 5.3, 52.3], [2.22, 6.68, 52.83], [0.86, 2.1, 50.53], [-2.66, 3.15, 51.14], [-0.79, 4.0, 50.81], [-4.21, 4.45, 51.39], [1.79, 6.66, 49.38], [-0.5, 5.71, 48.99], [3.72, 4.99, 49.19], [2.45, 2.85, 48.75], [-2.57, 3.26, 47.09], [1.24, 2.59, 47.09], [0.51, 0.68, 47.09], [-0.18, 4.05, 47.09], [2.38, 2.82, 45.38], [3.5, 5.13, 45.25], [-0.73, 5.52, 45.06], [1.57, 6.61, 44.89], [1.1, 2.33, 43.2], [-2.85, 3.14, 43.2], [-0.95, 3.9, 43.19], [-4.33, 4.54, 43.2], [1.56, 6.61, 41.5], [-0.73, 5.52, 41.33], [3.5, 5.13, 41.14], [2.38, 2.83, 41.01], [-2.57, 3.26, 39.31], [1.24, 2.59, 39.3], [0.51, 0.68, 39.3], [-0.18, 4.05, 39.3], [2.38, 2.82, 37.6], [3.5, 5.13, 37.47], [-0.73, 5.52, 37.27], [1.57, 6.61, 37.11], [0.68, 2.19, 35.86], [-2.89, 3.1, 35.38], [-1.03, 3.97, 35.34], [0.17, 9.03, 35.34], [1.6, 6.62, 33.59], [-0.74, 5.49, 33.34], [3.36, 4.79, 33.3], [2.07, 2.59, 33.7], [-2.37, 3.55, 31.47], [1.6, 2.45, 31.71], [0.35, 0.61, 31.37], [0.17, 4.14, 31.3], [-0.78, 6.96, 29.91], [2.27, 5.5, 30.69]], "relaxed_positions_A": [[-2.31, 4.62, 7.65], [4.59, 4.63, 8.8], [2.31, 6.94, 8.72], [0.04, 4.63, 8.8], [2.31, 2.32, 8.72], [0.0, 6.94, 10.39], [0.0, 2.32, 10.39], [-2.31, 6.94, 12.01], [0.01, 4.62, 12.04], [2.31, 6.94, 12.02], [4.62, 4.63, 12.04], [-2.31, 4.63, 13.65], [2.31, 4.63, 13.65], [0.0, 0.0, 15.28], [2.31, 6.94, 15.28], [0.0, 4.63, 15.28], [2.31, 2.31, 15.28], [0.0, 6.94, 16.92], [0.0, 2.31, 16.92], [2.31, 2.31, 18.55], [0.0, 4.63, 18.55], [-2.31, 2.31, 18.55], [0.0, 0.0, 18.55], [-2.31, 4.63, 20.19], [2.31, 4.63, 20.19], [-4.63, 4.63, 21.83], [-2.31, 2.31, 21.83], [0.0, 4.63, 21.83], [2.31, 2.31, 21.83], [0.0, 6.94, 23.46], [0.0, 2.31, 23.46], [-2.29, 6.95, 25.05], [-0.0, 4.63, 25.13], [2.3, 6.95, 25.08], [4.62, 4.64, 25.14], [-2.33, 4.75, 26.71], [2.3, 4.54, 26.72], [-0.03, 9.09, 28.46], [-2.19, 2.32, 28.21], [-0.07, 4.82, 28.45], [1.93, 2.34, 28.23], [-0.17, 2.3, 29.84], [0.42, 5.24, 52.36], [2.23, 6.61, 52.89], [0.87, 2.03, 50.59], [-2.65, 3.09, 51.2], [-0.78, 3.93, 50.87], [-4.2, 4.39, 51.45], [1.8, 6.59, 49.44], [-0.49, 5.64, 49.05], [3.74, 4.93, 49.25], [2.46, 2.78, 48.81], [-2.56, 3.19, 47.15], [1.26, 2.53, 47.15], [0.53, 0.61, 47.15], [-0.17, 3.99, 47.15], [2.39, 2.76, 45.44], [3.51, 5.06, 45.31], [-0.72, 5.46, 45.12], [1.58, 6.55, 44.96], [1.11, 2.26, 43.26], [-2.84, 3.07, 43.26], [-0.94, 3.83, 43.25], [-4.32, 4.47, 43.26], [1.57, 6.55, 41.56], [-0.72, 5.46, 41.39], [3.51, 5.07, 41.2], [2.39, 2.76, 41.07], [-2.56, 3.19, 39.37], [1.26, 2.53, 39.36], [0.53, 0.61, 39.36], [-0.17, 3.99, 39.36], [2.39, 2.76, 37.66], [3.51, 5.06, 37.53], [-0.72, 5.46, 37.33], [1.58, 6.55, 37.17], [0.74, 2.15, 35.85], [-2.86, 3.04, 35.42], [-1.01, 3.91, 35.41], [0.19, 8.97, 35.42], [1.61, 6.58, 33.67], [-0.74, 5.46, 33.39], [3.36, 4.72, 33.38], [2.07, 2.53, 33.69], [-2.34, 3.65, 31.03], [1.55, 2.39, 31.68], [0.33, 0.58, 31.44], [0.22, 4.14, 31.37], [-0.8, 6.97, 29.93], [2.29, 5.54, 30.75]], "largest_force_eV_per_A": 0.069}, "notes_on_the_results": {"warnings": ["Alone, the slab of ThNiSn has states deep in its gap, as a face that isn't fully reconstructed does. Its bare levels, the dipole and the work may therefore be far from a real surface's, and so may the line-up where the crystals hardly bond.", "The joined cell has next to no gap in r²SCAN, so the offsets depend on how the states there are filled.", "The joined cell has rearranged, moving an atom of Ag in Ag₃PS₄ by 1.7 Å, and another search could end elsewhere.", "The crystals have begun to react or mix, and the values include that. These atoms have lost at least half of their shortest bonds to their own crystal, and are bonded to the other: 1 S of Ag₃PS₄ (from P to Sn).", "Alone, the slab of Ag₃PS₄ has rearranged, moving an atom of Ag by 1.6 Å, much as in the joined cell. Its bare levels are that slab's, and the work is measured against it.", "In the joined cell, through much of the slab of Ag₃PS₄, some distances between neighbours have changed by about 0.4 Å beyond any strain, so it may no longer have the structure that is named."]}, "run_times": ["structure search with the learned potential PET-MAD and D3 (90 atoms): 309 s on 16 vCPUs (AMD EPYC).", "r²SCAN+rVV10 potentials and edges of a bulk crystal in our DFT code, 2 runs (3 to 16 atoms): 6 to 18 s each on 16 vCPUs (AMD EPYC, Intel Xeon).", "HSE06 band edges of a bulk crystal in our DFT code, 2 runs (3 to 16 atoms): 8 to 14 s each on 16 vCPUs (AMD EPYC).", "r²SCAN+rVV10 relaxation of a slab in our DFT code, 3 runs (42 to 90 atoms): 83 to 2,254 s each on 16 vCPUs (Intel Xeon).", "r²SCAN+rVV10 single point of a slab in our DFT code, 3 runs (42 to 90 atoms): 56 to 281 s each on 16 vCPUs (Intel Xeon)."]}